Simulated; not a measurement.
{"subject": "Diffusion of the O interstitial, at charge -2, along the (011) twin boundary of HfO2 (monoclinic)", "series": ["Interstitials diffusing along the (011) twin boundary of HfO2 (monoclinic), in which the moving element or its charge changes", "Diffusion of the O interstitial, at charge -2, along grain boundaries of HfO2 (monoclinic), in which the boundary changes"], "method": "Plane-wave PAW r²SCAN, at a cutoff of 540 eV, with no spin–orbit coupling, zero-point energy, tunnelling or entropy. The periodic cell has 324 sites and one defect, 9.5 Å from its images. Its size is fixed, as are the atoms at its second boundary, 17.1 Å away on one side and 15.7 Å on the other side. The perfect crystal's cell has 240 sites, and meshes that are about as dense. A learned potential proposed the defect's forms and the hops between them, some of several atoms at once, within about 4.5 Å of the boundary. An optimiser of ours then relaxed on r²SCAN's forces the forms that might be lowest, and the forms and saddles of the lowest routes, aiming at 0.03 eV/Å, on 2 k-points and with a Gaussian smearing of 0.01 eV. Those runs had no spin. Hops in which atoms pass from site to site in a ring round the cell were left out. Each relaxed hop was traced from end to end, in steps that move no atom by more than about 0.7 Å, so a short one may have no points but its ends and its top. No frequencies were calculated. Each energy is a single point on 2 k-points, with a search for lower electronic states, extrapolated from a smearing of 0.01 eV. In the hybrids that search is the program's lighter one. The other methods are such single points on r²SCAN's deciding structures, on 2 k-points, scaled to their own volume of HfO2: HSE06 (510 eV, lengths × 1), DD-PBE0 (510 eV, lengths × 1.001) and PBEsol (510 eV, lengths × 0.9974). Lengths, charges and moments are r²SCAN's. DD-PBE0 is a dielectric-dependent hybrid, whose share of exact exchange, 0.22, is one over r²SCAN's electronic permittivity of the host. The cell's charge is fixed, on a uniform background, with no correction for its images. Levels are means over the k-points, counted from the perfect crystal's valence edge. One with little share near the defect is the host's. The cell's charge bends the bands, and so shifts them by tenths of an eV or more. A route is a chain of hops that carries the defect on without end, at least partly along the named direction, and its migration barrier is its highest point over that defect's lowest form. Of the host's atoms only O was sent from site to site, so forms and routes with antisites weren't sought, though any that turned up count. They could raise or lower the barrier. The clean boundary has the crystal's composition, and a strongly bound defect may mean that a real one doesn't. Each migration barrier counts from the lowest state in its own cell, so where the boundary binds the mover it can have a higher one than the crystal and still carry more.", "known_errors": "In random cases with a gap, a second search, twice as hard and on another potential, changed the easiest direction's value by 0.14 eV on average (10% of the mean value), and by over 0.1 eV in 2 of 12, and the other direction's by 0.05 eV on average (3% of the mean value), and by over 0.1 eV in 1 of 10. In tests, mostly of metals' grain boundaries, a new search in a cell of about twice the area changed the easiest direction's value by 0.15 eV on average (8% of the mean value), and by over 0.1 eV in 7 of 12, and the other direction's by 0.13 eV on average (6% of the mean value), and by over 0.1 eV in 3 of 11. One ordered boundary or interface at 0 K isn't a real one, which is more disordered and has many routes.", "lab_check": "This sort missed its lab check, of migration barriers in oxides. The mean error of r²SCAN was 2.69 eV for 6 measured activation energies, none in HfO₂ (75% of their size, with all of ours too low). Differences between movers in one oxide were off by 2.33 eV, or 166% of their measured size. A measured one can include the cost of forming the defect, which a migration barrier doesn't.", "clean_boundary": {"method": "r²SCAN", "crystal": "monoclinic", "disorientation_deg": 89.54, "energy_J_m2": 0.725, "excess_volume_A": -0.14, "roomiest_hole_radius_A": 2.13, "roomiest_hole_radius_in_the_bulk_A": 2.03, "repeat_in_coincidence_cells": 1, "found_by": "A search of 1,266 trials on interatomic potentials, ranked by the learned PET-MAD, varied the grains' slide, the boundary's number of atoms and its repeat, at the crystal's composition. r²SCAN relaxed the lowest candidates, and this is the lowest of those that ended soundly, or the simplest that ties with it. Another form lies within 3% of its energy.", "electron's_potential_in_the_upper_grain_over_the_lower_eV": -0.46, "parted_faces": "That work of separation is to the faces that its cut leaves. "}, "gap_of_the_perfect_crystal_eV": {"r²SCAN": 4.59, "HSE06": 5.68, "DD-PBE0": 6.15, "PBEsol": 4.0}, "doubts": ["Some of these results are doubtful; see the notes after them."], "in_the_perfect_crystal": [{"defect": "the O interstitial", "searched": {"PET-MAD": {"starts": 114, "forms": 6, "paths": 131}, "r²SCAN": {"forms": 1, "paths": 1, "further_tops_looked_at": 2}}, "forms": [{"form": "A", "O_atom_farthest_off_a_site": {"neighbours_A": {"Hf": [2.06, 2.11, 2.18], "O": [2.35, 2.4, 2.53, 2.58, 2.6]}, "next_atom_beyond_those_A": 2.7, "Voronoi_volume_A3": 11.4, "from_the_nearest_O_site_A": 1.44, "Bader_charge_e": -1.31}, "host_atoms_well_off_their_sites": 2, "levels": {"r²SCAN": {"highest_filled": {"eV": 0.46, "share_near_the_defect": 0.81}, "lowest_empty": {"eV": 4.62, "share_near_the_defect": 0.01}}, "HSE06": {"highest_filled": {"eV": 0.46, "share_near_the_defect": 0.82}, "lowest_empty": {"eV": 5.72, "share_near_the_defect": 0.01}}}, "over_the_lowest_form_eV": {"r²SCAN": 0.0}}], "main_hops": [{"hop": 1, "between_forms": ["A", "A"], "atoms_that_move_A": [["O", 1.08], ["O", 1.01]], "O_at_the_top": {"neighbours_A": {"Hf": [2.1, 2.13, 2.15], "O": [2.34, 2.42, 2.61]}, "next_atom_beyond_those_A": 2.65, "Voronoi_volume_A3": 11.8, "Bader_charge_e": -1.33}, "levels": {"r²SCAN": {"highest_filled": {"eV": 0.52, "share_near_the_defect": 0.86}, "lowest_empty": {"eV": 4.62, "share_near_the_defect": 0.03}}, "HSE06": {"highest_filled": {"eV": 0.53, "share_near_the_defect": 0.87}, "lowest_empty": {"eV": 5.72, "share_near_the_defect": 0.03}}}, "top_over_its_two_ends_eV": {"r²SCAN": [0.23, 0.23]}, "top_over_the_lowest_form_eV": {"r²SCAN": 0.23}}], "lowest_route_in_any_direction": {"hops_in_a_repeat": 2, "repeat_A": 5.29, "highest_hop": 1, "migration_barrier_eV": {"r²SCAN": 0.23, "HSE06": 0.24, "DD-PBE0": 0.24, "PBEsol": 0.22}}}], "at_the_boundary": [{"defect": "the O interstitial", "searched": {"PET-MAD": {"starts": 284, "forms": 85, "paths": 165}, "r²SCAN": {"forms": 18, "paths": 4, "further_tops_looked_at": 6}}, "forms": [{"form": "A", "O_atom_farthest_off_a_site": {"height_A": 3.52, "neighbours_A": {"Hf": [2.06, 2.09, 2.24], "O": [2.37, 2.38, 2.53]}, "next_atom_beyond_those_A": 2.62, "Voronoi_volume_A3": 11.5, "from_the_nearest_O_site_A": 1.62, "Bader_charge_e": -1.31}, "host_atoms_well_off_their_sites": 2, "levels": {"r²SCAN": {"highest_filled": {"eV": 0.64, "share_near_the_defect": 0.09}, "lowest_empty": {"eV": 4.44, "share_near_the_defect": 0.0}}, "HSE06": {"highest_filled": {"eV": 0.64, "share_near_the_defect": 0.09}, "lowest_empty": {"eV": 5.53, "share_near_the_defect": 0.0}}}, "over_the_lowest_form_eV": {"r²SCAN": 0.0}}, {"form": "B", "O_atom_farthest_off_a_site": {"height_A": 4.02, "neighbours_A": {"Hf": [2.05, 2.08, 2.24], "O": [2.38, 2.41, 2.49]}, "next_atom_beyond_those_A": 2.61, "Voronoi_volume_A3": 11.6, "from_the_nearest_O_site_A": 1.67, "Bader_charge_e": -1.31}, "host_atoms_well_off_their_sites": 1, "levels": {"r²SCAN": {"highest_filled": {"eV": 0.42, "share_near_the_defect": 0.06}, "lowest_empty": {"eV": 4.48, "share_near_the_defect": 0.0}}}, "over_the_lowest_form_eV": {"r²SCAN": 0.28}}, {"form": "C", "O_atom_farthest_off_a_site": {"height_A": 0.46, "neighbours_A": {"Hf": [2.04, 2.11, 2.13]}, "next_atom_beyond_those_A": 2.37, "Voronoi_volume_A3": 12.2, "from_the_nearest_O_site_A": 1.37, "Bader_charge_e": -1.33}, "host_atoms_well_off_their_sites": 4, "levels": {"r²SCAN": {"highest_filled": {"eV": 0.67, "share_near_the_defect": 0.73}, "lowest_empty": {"eV": 4.42, "share_near_the_defect": 0.0}}}, "over_the_lowest_form_eV": {"r²SCAN": 0.34}}, {"form": "D", "O_atom_farthest_off_a_site": {"height_A": 4.33, "neighbours_A": {"Hf": [2.07, 2.13, 2.18], "O": [2.37, 2.38, 2.48, 2.59, 2.61]}, "next_atom_beyond_those_A": 2.83, "Voronoi_volume_A3": 11.6, "from_the_nearest_O_site_A": 1.68, "Bader_charge_e": -1.32}, "host_atoms_well_off_their_sites": 1, "levels": {"r²SCAN": {"highest_filled": {"eV": 0.53, "share_near_the_defect": 0.78}, "lowest_empty": {"eV": 4.47, "share_near_the_defect": 0.0}}}, "over_the_lowest_form_eV": {"r²SCAN": 0.86}}, {"form": "E", "O_atom_farthest_off_a_site": {"height_A": 1.59, "neighbours_A": {"Hf": [2.17, 2.2, 2.26, 2.49, 2.62, 2.79], "O": [2.28, 2.33, 2.42, 2.51, 2.51, 2.54, 2.61, 2.66]}, "next_atom_beyond_those_A": 3.46, "Voronoi_volume_A3": 9.7, "from_the_nearest_O_site_A": 1.27, "Bader_charge_e": -1.33}, "host_atoms_well_off_their_sites": 2, "levels": {"r²SCAN": {"highest_filled": {"eV": 0.45, "share_near_the_defect": 0.15}, "lowest_empty": {"eV": 4.45, "share_near_the_defect": 0.0}}}, "over_the_lowest_form_eV": {"r²SCAN": 0.91}}, {"form": "F", "O_atom_farthest_off_a_site": {"height_A": 1.46, "neighbours_A": {"Hf": [2.04, 2.17, 2.21], "O": [2.33, 2.33, 2.45, 2.61]}, "next_atom_beyond_those_A": 2.63, "Voronoi_volume_A3": 10.6, "from_the_nearest_O_site_A": 1.38, "Bader_charge_e": -1.33}, "host_atoms_well_off_their_sites": 4, "levels": {"r²SCAN": {"highest_filled": {"eV": 0.58, "share_near_the_defect": 0.66}, "lowest_empty": {"eV": 4.43, "share_near_the_defect": 0.0}}}, "over_the_lowest_form_eV": {"r²SCAN": 0.95}}, {"form": "G", "O_atom_farthest_off_a_site": {"height_A": 4.74, "neighbours_A": {"Hf": [2.06, 2.14, 2.17], "O": [2.36, 2.37, 2.48, 2.58, 2.63]}, "next_atom_beyond_those_A": 2.93, "Voronoi_volume_A3": 11.9, "from_the_nearest_O_site_A": 1.64, "Bader_charge_e": -1.32}, "host_atoms_well_off_their_sites": 1, "levels": {"r²SCAN": {"highest_filled": {"eV": 0.58, "share_near_the_defect": 0.84}, "lowest_empty": {"eV": 4.5, "share_near_the_defect": 0.0}}}, "over_the_lowest_form_eV": {"r²SCAN": 0.96}}, {"form": "H", "O_atom_farthest_off_a_site": {"height_A": 0.4, "neighbours_A": {"Hf": [2.06, 2.12, 2.12], "O": [2.3, 2.32, 2.34]}, "next_atom_beyond_those_A": 2.58, "Voronoi_volume_A3": 10.6, "from_the_nearest_O_site_A": 1.84, "Bader_charge_e": -1.28}, "host_atoms_well_off_their_sites": 1, "levels": {"r²SCAN": {"highest_filled": {"eV": 0.61, "share_near_the_defect": 0.75}, "lowest_empty": {"eV": 4.37, "share_near_the_defect": 0.0}}}, "over_the_lowest_form_eV": {"r²SCAN": 1.23}}], "main_hops": [{"hop": 1, "between_forms": ["A", "B"], "atoms_that_move_A": [["O", 0.96], ["O", 0.92]], "O_at_the_top": {"height_A": 3.85, "neighbours_A": {"Hf": [2.01, 2.05]}, "next_atom_beyond_those_A": 2.43, "Voronoi_volume_A3": 11.8, "Bader_charge_e": -1.31}, "levels": {"r²SCAN": {"highest_filled": {"eV": 0.52, "share_near_the_defect": 0.09}, "lowest_empty": {"eV": 4.47, "share_near_the_defect": 0.0}}}, "top_over_its_two_ends_eV": {"r²SCAN": [0.36, 0.09]}, "top_over_the_lowest_form_eV": {"r²SCAN": 0.36}}, {"hop": 2, "between_forms": ["D", "E"], "atoms_that_move_A": [["O", 1.03]], "O_at_the_top": {"height_A": 3.81, "neighbours_A": {"Hf": [2.08, 2.13, 2.19], "O": [2.33, 2.37, 2.58, 2.61]}, "next_atom_beyond_those_A": 2.72, "Voronoi_volume_A3": 12.1, "Bader_charge_e": -1.33}, "levels": {"r²SCAN": {"highest_filled": {"eV": 0.54, "share_near_the_defect": 0.76}, "lowest_empty": {"eV": 4.47, "share_near_the_defect": 0.0}}}, "top_over_its_two_ends_eV": {"r²SCAN": [0.11, 0.06]}, "top_over_the_lowest_form_eV": {"r²SCAN": 0.97}}, {"hop": 3, "between_forms": ["B", "E"], "atoms_that_move_A": [["O", 1.27], ["O", 0.85]], "O_at_the_top": {"height_A": 3.54, "neighbours_A": {"Hf": [2.07, 2.21, 2.31], "O": [2.37, 2.39, 2.57, 2.58, 2.58]}, "next_atom_beyond_those_A": 2.71, "Voronoi_volume_A3": 12.0, "Bader_charge_e": -1.34}, "levels": {"r²SCAN": {"highest_filled": {"eV": 0.57, "share_near_the_defect": 0.79}, "lowest_empty": {"eV": 4.44, "share_near_the_defect": 0.0}}, "HSE06": {"highest_filled": {"eV": 0.59, "share_near_the_defect": 0.78}, "lowest_empty": {"eV": 5.54, "share_near_the_defect": 0.0}}}, "top_over_its_two_ends_eV": {"r²SCAN": [0.77, 0.14]}, "top_over_the_lowest_form_eV": {"r²SCAN": 1.04}}, {"hop": 4, "between_forms": ["A", "D"], "atoms_that_move_A": [["O", 1.59], ["O", 1.42]], "O_at_the_top": {"height_A": 4.56, "neighbours_A": {"Hf": [2.09, 2.27, 2.31, 2.41], "O": [2.31, 2.4, 2.46, 2.67]}, "next_atom_beyond_those_A": 2.86, "Voronoi_volume_A3": 12.1, "Bader_charge_e": -1.34}, "levels": {"r²SCAN": {"highest_filled": {"eV": 0.58, "share_near_the_defect": 0.94}, "lowest_empty": {"eV": 4.49, "share_near_the_defect": 0.0}}, "HSE06": {"highest_filled": {"eV": 0.58, "share_near_the_defect": 0.94}, "lowest_empty": {"eV": 5.59, "share_near_the_defect": 0.0}}}, "top_over_its_two_ends_eV": {"r²SCAN": [1.09, 0.23]}, "top_over_the_lowest_form_eV": {"r²SCAN": 1.09}}], "lowest_route_along_[100]": {"hops_in_a_repeat": 4, "repeat_A": {"[100]": 0.87, "normal to [100]": 7.36}, "highest_hop": 4, "migration_barrier_eV": {"r²SCAN": 1.09, "HSE06": 1.1, "DD-PBE0": 1.09, "PBEsol": 1.02}}, "lowest_route_along_the_normal_to_[100]": {"hops_in_a_repeat": 4, "repeat_A": {"[100]": 0.87, "normal to [100]": 7.36}, "highest_hop": 4, "migration_barrier_eV": {"r²SCAN": 1.09, "HSE06": 1.1, "DD-PBE0": 1.09, "PBEsol": 1.02}}}], "result": {"in the perfect crystal": {"migration_barrier_eV": {"r²SCAN": 0.23, "HSE06": 0.24, "DD-PBE0": 0.24, "PBEsol": 0.22}}, "along [100]": {"migration_barrier_eV": {"r²SCAN": 1.09, "HSE06": 1.1, "DD-PBE0": 1.09, "PBEsol": 1.02}}, "along the normal to [100]": {"migration_barrier_eV": {"r²SCAN": 1.09, "HSE06": 1.1, "DD-PBE0": 1.09, "PBEsol": 1.02}}, "easiest_direction_less_the_perfect_crystal_eV": {"r²SCAN": 0.86, "HSE06": 0.86, "DD-PBE0": 0.86, "PBEsol": 0.8}, "agreement": "The methods agree on the sign. In r²SCAN, HSE06, DD-PBE0 and PBEsol the migration barrier is higher along the boundary. They span 0.06 eV, or 7% of the largest. A charged cell gives no segregation energy, so this doesn't say whether the boundary carries more or less than the crystal. A barrier can be higher only because the defect is bound.", "log10_rates": {"about": "The common logarithm of (kT/h) exp(−E/kT), per second, with that migration barrier as E. The prefactor is assumed, and entropies and correlation are left out, so it may be off by a few powers of ten. It's for a defect that is already there.", "at_400_C": {"easiest direction": {"r²SCAN": 5.0, "HSE06": 4.9, "DD-PBE0": 5.0, "PBEsol": 5.5, "spread": 0.6}, "perfect crystal": {"r²SCAN": 11.4, "HSE06": 11.4, "DD-PBE0": 11.4, "PBEsol": 11.5, "spread": 0.1}}, "at_1000_C": {"easiest direction": {"r²SCAN": 9.1, "HSE06": 9.1, "DD-PBE0": 9.1, "PBEsol": 9.4, "spread": 0.3}, "perfect crystal": {"r²SCAN": 12.5, "HSE06": 12.5, "DD-PBE0": 12.5, "PBEsol": 12.6, "spread": 0.1}}}}, "structures": {"of": "the O interstitial, at the boundary, relaxed in r²SCAN", "cell_A": [[9.3556, -7.3571, 0.0], [5.9847, 7.3571, 0.0], [-0.0218, 0.1695, 32.8333]], "boundary_at_z_A": 16.42, "symbols": "Hf Hf Hf Hf Hf Hf Hf Hf Hf Hf Hf Hf O O O O O O O O O O O O O O O O O O O O O O O O O O O Hf Hf Hf Hf Hf Hf Hf Hf Hf Hf Hf Hf Hf Hf Hf Hf Hf Hf Hf Hf Hf Hf Hf Hf Hf Hf Hf Hf Hf Hf Hf Hf Hf Hf Hf Hf Hf Hf Hf Hf Hf Hf Hf Hf Hf Hf Hf Hf Hf Hf Hf Hf Hf Hf Hf Hf Hf Hf Hf Hf Hf Hf Hf Hf Hf Hf Hf Hf Hf Hf Hf Hf Hf Hf Hf Hf Hf Hf Hf Hf Hf Hf Hf Hf Hf Hf Hf Hf Hf Hf Hf Hf Hf Hf Hf Hf O O O O O O O O O O O O O O O O O O O O O O O O O O O O O O O O O O O O O O O O O O O O O O O O O O O O O O O O O O O O O O O O O O O O O O O O O O O O O O O O O O O O O O O O O O O O O O O O O O O O O O O O O O O O O O O O O O O O O O O O O O O O O O O O O O O O O O O O O O O O O O O O O O O O O O O O O O O O O O O O O O O O O O O O O O O O O O O O O O O O O O O O O O O O O O", "lowest_form_A": [[5.15, 6.66, 30.52], [4.84, 2.72, 30.76], [2.14, 1.22, 32.44], [2.81, 4.78, 32.51], [10.27, 6.66, 30.52], [9.95, 2.72, 30.76], [7.25, 1.22, 32.44], [7.92, 4.78, 32.51], [15.38, 6.66, 30.52], [15.07, 2.72, 30.76], [12.37, 1.22, 32.44], [13.04, 4.78, 32.51], [0.29, 0.62, 0.23], [1.7, 5.39, 1.12], [0.68, 0.89, 30.3], [4.06, 4.68, 30.62], [3.3, 1.21, 30.68], [1.67, 5.6, 31.04], [1.12, 3.09, 32.28], [4.02, 6.58, 32.41], [3.61, 2.86, 32.51], [5.4, 0.62, 0.23], [6.82, 5.39, 1.12], [5.79, 0.89, 30.3], [9.18, 4.68, 30.62], [8.42, 1.21, 30.68], [6.78, 5.6, 31.04], [6.23, 3.09, 32.28], [9.13, 6.58, 32.41], [8.73, 2.86, 32.51], [10.51, 0.62, 0.23], [11.93, 5.39, 1.12], [10.91, 0.89, 30.3], [14.29, 4.68, 30.62], [13.53, 1.21, 30.68], [11.9, 5.6, 31.04], [11.35, 3.09, 32.28], [14.25, 6.58, 32.41], [13.84, 2.86, 32.51], [4.77, 2.35, 1.48], [5.2, 6.49, 1.66], [2.54, 4.57, 2.97], [2.06, 1.17, 3.36], [4.78, 6.13, 5.07], [4.32, 2.77, 5.43], [1.67, 0.94, 6.67], [2.12, 4.92, 6.94], [3.89, 2.47, 8.81], [4.33, 6.46, 9.07], [1.68, 4.62, 10.31], [1.22, 1.26, 10.69], [3.94, 6.21, 12.38], [3.47, 2.82, 12.77], [0.8, 0.91, 14.1], [1.21, 5.04, 14.25], [3.18, 2.77, 16.05], [3.81, 6.39, 16.14], [1.15, 4.83, 17.74], [0.8, 0.94, 18.05], [3.46, 2.74, 19.39], [3.8, 6.14, 19.71], [1.2, 1.27, 21.5], [1.64, 4.63, 21.83], [4.3, 6.52, 23.05], [3.88, 2.53, 23.35], [2.1, 5.01, 25.2], [1.65, 1.03, 25.49], [4.33, 2.91, 26.74], [4.76, 6.3, 27.06], [2.13, 1.43, 28.85], [2.52, 4.84, 29.16], [9.89, 2.35, 1.48], [10.31, 6.49, 1.66], [7.65, 4.57, 2.97], [7.18, 1.17, 3.36], [9.89, 6.13, 5.07], [9.43, 2.77, 5.43], [6.78, 0.94, 6.67], [7.23, 4.92, 6.94], [9.0, 2.47, 8.81], [9.45, 6.46, 9.07], [6.8, 4.63, 10.32], [6.34, 1.27, 10.68], [9.05, 6.22, 12.39], [8.57, 2.84, 12.78], [5.93, 0.89, 14.09], [6.32, 5.06, 14.32], [8.29, 2.78, 16.07], [8.99, 6.34, 16.16], [6.24, 4.88, 17.79], [5.98, 0.94, 18.06], [8.57, 2.86, 19.41], [8.96, 6.2, 19.68], [6.36, 1.27, 21.49], [6.76, 4.66, 21.83], [9.45, 6.52, 23.04], [9.0, 2.54, 23.36], [7.21, 5.02, 25.19], [6.76, 1.03, 25.5], [9.44, 2.9, 26.74], [9.87, 6.3, 27.05], [7.24, 1.43, 28.85], [7.63, 4.84, 29.16], [15.0, 2.35, 1.48], [15.42, 6.49, 1.66], [12.77, 4.57, 2.97], [12.29, 1.17, 3.36], [15.0, 6.13, 5.07], [14.54, 2.77, 5.43], [11.9, 0.94, 6.67], [12.34, 4.92, 6.94], [14.11, 2.47, 8.81], [14.56, 6.45, 9.07], [11.91, 4.62, 10.32], [11.44, 1.25, 10.69], [14.17, 6.22, 12.38], [13.68, 2.83, 12.77], [11.0, 0.88, 14.06], [11.43, 5.06, 14.32], [13.34, 2.74, 16.05], [14.1, 6.33, 16.15], [11.44, 4.88, 17.86], [10.96, 0.9, 18.24], [13.65, 2.79, 19.4], [14.4, 6.33, 19.69], [11.32, 1.21, 21.4], [11.9, 4.61, 21.77], [14.51, 6.48, 23.07], [14.07, 2.52, 23.34], [12.31, 5.01, 25.18], [11.88, 1.02, 25.49], [14.55, 2.9, 26.73], [14.99, 6.29, 27.06], [12.36, 1.43, 28.85], [12.74, 4.84, 29.16], [3.03, 0.94, 1.43], [4.08, 4.46, 1.45], [1.39, 2.93, 2.31], [0.2, 0.62, 2.69], [3.58, 6.5, 3.2], [3.68, 2.71, 3.36], [0.76, 5.45, 3.47], [0.99, 1.94, 4.91], [3.18, 4.63, 4.99], [3.24, 0.81, 5.15], [1.41, 6.72, 5.96], [5.46, 4.36, 6.04], [2.75, 2.88, 6.91], [3.68, 6.4, 7.03], [5.02, 1.82, 7.22], [0.98, 5.58, 8.49], [2.32, 0.98, 8.68], [3.25, 4.51, 8.81], [0.55, 3.02, 9.67], [4.6, 0.67, 9.75], [2.77, 6.58, 10.56], [2.82, 2.74, 10.72], [5.02, 5.46, 10.8], [5.24, 1.93, 12.24], [2.34, 4.66, 12.34], [2.42, 0.89, 12.53], [5.8, 6.76, 13.06], [4.62, 4.45, 13.39], [1.92, 2.93, 14.27], [2.98, 6.43, 14.28], [4.3, 2.01, 14.6], [5.72, 6.82, 15.52], [2.43, 4.71, 16.04], [1.96, 1.0, 16.13], [4.93, 4.52, 16.21], [4.33, 2.0, 17.52], [2.65, 6.35, 17.91], [1.92, 2.88, 17.91], [5.27, 6.71, 18.27], [4.66, 4.32, 19.0], [2.35, 0.86, 19.6], [2.29, 4.63, 19.83], [5.11, 1.58, 19.91], [5.13, 5.76, 21.23], [2.8, 2.71, 21.42], [2.77, 6.55, 21.63], [0.47, 3.04, 22.36], [4.67, 0.71, 22.56], [3.22, 4.54, 23.32], [2.33, 1.06, 23.49], [0.89, 5.49, 23.67], [5.11, 2.1, 24.93], [3.66, 6.47, 25.11], [2.74, 2.98, 25.3], [1.32, 6.82, 26.0], [5.57, 4.46, 26.33], [3.21, 0.95, 26.98], [3.19, 4.83, 27.17], [0.83, 1.79, 27.34], [0.87, 5.99, 28.67], [3.69, 2.87, 28.76], [3.62, 6.73, 28.97], [1.31, 3.27, 29.54], [8.14, 0.94, 1.43], [9.2, 4.46, 1.46], [6.51, 2.93, 2.31], [5.31, 0.62, 2.69], [8.69, 6.5, 3.2], [8.79, 2.71, 3.36], [5.88, 5.45, 3.47], [6.11, 1.94, 4.91], [8.29, 4.63, 4.99], [8.35, 0.81, 5.15], [6.52, 6.72, 5.96], [10.57, 4.36, 6.04], [7.86, 2.88, 6.91], [8.8, 6.4, 7.03], [10.13, 1.82, 7.22], [6.09, 5.57, 8.49], [7.43, 0.98, 8.68], [8.36, 4.51, 8.81], [5.66, 3.03, 9.68], [9.7, 0.67, 9.76], [7.87, 6.58, 10.57], [7.94, 2.76, 10.72], [10.12, 5.46, 10.8], [10.34, 1.96, 12.24], [7.43, 4.68, 12.36], [7.54, 0.9, 12.53], [10.9, 6.77, 13.04], [9.73, 4.46, 13.38], [7.03, 2.95, 14.3], [8.1, 6.44, 14.32], [9.41, 2.01, 14.61], [10.85, 6.84, 15.49], [7.54, 4.71, 16.09], [7.1, 0.98, 16.14], [10.08, 4.52, 16.14], [9.39, 2.0, 17.58], [7.76, 6.41, 17.88], [7.0, 2.92, 17.92], [10.41, 6.74, 18.21], [9.64, 4.46, 18.77], [7.54, 0.94, 19.6], [7.4, 4.72, 19.83], [10.44, 2.27, 19.91], [10.22, 5.69, 21.21], [7.91, 2.77, 21.44], [7.87, 6.62, 21.6], [5.53, 3.1, 22.25], [9.7, 0.7, 22.54], [8.34, 4.58, 23.31], [7.4, 1.07, 23.49], [5.97, 5.44, 23.66], [10.19, 2.05, 24.95], [8.78, 6.48, 25.1], [7.86, 2.99, 25.3], [6.42, 6.83, 25.98], [10.66, 4.46, 26.3], [8.32, 0.95, 26.98], [8.3, 4.84, 27.16], [5.95, 1.78, 27.34], [5.99, 6.0, 28.67], [8.8, 2.87, 28.76], [8.74, 6.73, 28.97], [6.42, 3.27, 29.54], [13.26, 0.94, 1.43], [14.31, 4.46, 1.46], [11.62, 2.93, 2.31], [10.42, 0.62, 2.69], [13.8, 6.5, 3.2], [13.9, 2.71, 3.36], [10.99, 5.45, 3.47], [11.22, 1.94, 4.91], [13.4, 4.63, 4.99], [13.46, 0.81, 5.15], [11.63, 6.72, 5.96], [15.69, 4.36, 6.04], [12.98, 2.88, 6.91], [13.91, 6.4, 7.03], [15.24, 1.82, 7.22], [11.2, 5.58, 8.49], [12.54, 0.98, 8.68], [13.47, 4.51, 8.8], [10.77, 3.02, 9.68], [14.82, 0.67, 9.75], [12.99, 6.59, 10.57], [13.05, 2.74, 10.72], [15.21, 5.42, 10.78], [15.46, 1.93, 12.24], [12.55, 4.66, 12.34], [12.64, 0.89, 12.52], [16.07, 6.77, 12.89], [14.85, 4.46, 13.35], [12.14, 2.96, 14.28], [13.18, 6.43, 14.27], [14.5, 1.99, 14.6], [15.91, 6.78, 15.29], [12.66, 4.72, 16.11], [12.17, 0.95, 16.12], [15.19, 4.47, 16.14], [14.54, 2.02, 17.52], [12.92, 6.4, 17.96], [12.14, 2.88, 17.89], [15.41, 6.66, 17.79], [14.9, 4.39, 18.96], [12.66, 0.87, 19.62], [12.46, 4.62, 19.78], [15.35, 1.67, 19.91], [15.18, 5.46, 21.38], [13.04, 2.73, 21.43], [13.0, 6.63, 21.56], [10.7, 3.07, 22.39], [14.89, 0.7, 22.59], [13.42, 4.55, 23.33], [12.52, 1.04, 23.48], [11.11, 5.48, 23.62], [15.31, 2.08, 24.94], [13.88, 6.47, 25.11], [12.96, 2.97, 25.29], [11.53, 6.83, 25.97], [15.78, 4.46, 26.33], [13.44, 0.95, 26.98], [13.41, 4.83, 27.16], [11.07, 1.79, 27.34], [11.1, 5.99, 28.66], [13.92, 2.87, 28.76], [13.85, 6.73, 28.97], [11.53, 3.27, 29.54], [0.88, 7.26, 19.94]], "top_of_the_easiest_route_A": [[5.15, 6.66, 30.52], [4.84, 2.72, 30.76], [2.14, 1.22, 32.44], [2.81, 4.78, 32.51], [10.27, 6.66, 30.52], [9.95, 2.72, 30.76], [7.25, 1.22, 32.44], [7.92, 4.78, 32.51], [15.38, 6.66, 30.52], [15.07, 2.72, 30.76], [12.37, 1.22, 32.44], [13.04, 4.78, 32.51], [0.29, 0.62, 0.23], [1.7, 5.39, 1.12], [0.68, 0.89, 30.3], [4.06, 4.68, 30.62], [3.3, 1.21, 30.68], [1.67, 5.6, 31.04], [1.12, 3.09, 32.28], [4.02, 6.58, 32.41], [3.61, 2.86, 32.51], [5.4, 0.62, 0.23], [6.82, 5.39, 1.12], [5.79, 0.89, 30.3], [9.18, 4.68, 30.62], [8.42, 1.21, 30.68], [6.78, 5.6, 31.04], [6.23, 3.09, 32.28], [9.13, 6.58, 32.41], [8.73, 2.86, 32.51], [10.51, 0.62, 0.23], [11.93, 5.39, 1.12], [10.91, 0.89, 30.3], [14.29, 4.68, 30.62], [13.53, 1.21, 30.68], [11.9, 5.6, 31.04], [11.35, 3.09, 32.28], [14.25, 6.58, 32.41], [13.84, 2.86, 32.51], [4.78, 2.35, 1.47], [5.2, 6.49, 1.66], [2.54, 4.57, 2.97], [2.07, 1.17, 3.36], [4.78, 6.12, 5.07], [4.32, 2.76, 5.43], [1.68, 0.93, 6.68], [2.12, 4.91, 6.94], [3.9, 2.46, 8.82], [4.34, 6.44, 9.08], [1.69, 4.61, 10.33], [1.23, 1.24, 10.7], [3.95, 6.19, 12.4], [3.47, 2.81, 12.78], [0.82, 0.88, 14.1], [1.2, 5.02, 14.31], [3.17, 2.72, 16.06], [3.86, 6.33, 16.13], [1.17, 4.83, 17.77], [0.82, 0.89, 18.07], [3.45, 2.69, 19.4], [3.84, 6.11, 19.73], [1.23, 1.24, 21.53], [1.36, 4.72, 21.69], [4.32, 6.48, 23.06], [3.83, 2.56, 23.32], [2.08, 5.01, 25.12], [1.65, 1.02, 25.49], [4.31, 2.91, 26.72], [4.75, 6.28, 27.05], [2.13, 1.43, 28.85], [2.52, 4.84, 29.15], [9.89, 2.35, 1.47], [10.31, 6.49, 1.66], [7.66, 4.57, 2.97], [7.18, 1.17, 3.36], [9.9, 6.12, 5.07], [9.44, 2.76, 5.43], [6.79, 0.93, 6.68], [7.24, 4.91, 6.94], [9.01, 2.46, 8.82], [9.45, 6.44, 9.08], [6.81, 4.61, 10.33], [6.35, 1.25, 10.7], [9.07, 6.19, 12.4], [8.59, 2.81, 12.79], [5.94, 0.87, 14.1], [6.34, 5.03, 14.32], [8.29, 2.74, 16.07], [9.0, 6.31, 16.17], [6.27, 4.83, 17.83], [5.96, 0.88, 18.08], [8.57, 2.72, 19.4], [8.98, 6.11, 19.72], [6.33, 1.26, 21.5], [6.77, 4.63, 21.83], [9.47, 6.5, 23.06], [9.0, 2.55, 23.42], [7.21, 5.02, 25.2], [6.74, 1.03, 25.48], [9.45, 2.92, 26.76], [9.88, 6.3, 27.06], [7.24, 1.42, 28.84], [7.62, 4.84, 29.16], [15.0, 2.35, 1.47], [15.42, 6.49, 1.66], [12.77, 4.57, 2.97], [12.3, 1.17, 3.36], [15.01, 6.12, 5.07], [14.55, 2.76, 5.43], [11.9, 0.93, 6.68], [12.35, 4.91, 6.95], [14.12, 2.46, 8.82], [14.57, 6.44, 9.08], [11.92, 4.61, 10.33], [11.46, 1.25, 10.69], [14.16, 6.19, 12.4], [13.69, 2.8, 12.79], [11.04, 0.88, 14.1], [11.45, 5.03, 14.34], [13.42, 2.76, 16.08], [14.11, 6.34, 16.2], [11.43, 4.83, 17.87], [11.08, 0.91, 18.05], [13.67, 2.75, 19.48], [14.22, 6.09, 19.77], [11.25, 1.08, 21.51], [11.93, 4.55, 21.82], [14.51, 6.5, 23.0], [14.11, 2.49, 23.34], [12.32, 5.0, 25.2], [11.88, 1.03, 25.49], [14.56, 2.9, 26.73], [15.0, 6.3, 27.03], [12.36, 1.43, 28.85], [12.75, 4.85, 29.15], [3.03, 0.94, 1.43], [4.08, 4.46, 1.46], [1.39, 2.93, 2.32], [0.2, 0.62, 2.69], [3.58, 6.49, 3.21], [3.68, 2.71, 3.37], [0.77, 5.45, 3.48], [1.0, 1.94, 4.92], [3.18, 4.63, 5.0], [3.24, 0.8, 5.16], [1.41, 6.71, 5.97], [5.47, 4.36, 6.04], [2.76, 2.87, 6.92], [3.69, 6.39, 7.04], [5.03, 1.82, 7.23], [0.98, 5.56, 8.5], [2.33, 0.97, 8.69], [3.26, 4.5, 8.82], [0.55, 3.01, 9.7], [4.61, 0.66, 9.76], [2.77, 6.57, 10.58], [2.83, 2.73, 10.74], [5.02, 5.44, 10.82], [5.24, 1.91, 12.26], [2.35, 4.65, 12.35], [2.43, 0.87, 12.54], [5.81, 6.73, 13.06], [4.63, 4.43, 13.41], [1.92, 2.9, 14.28], [2.99, 6.41, 14.31], [4.31, 1.98, 14.61], [5.74, 6.79, 15.52], [2.44, 4.67, 16.06], [1.97, 0.96, 16.14], [4.95, 4.49, 16.23], [4.33, 1.94, 17.51], [2.7, 6.35, 17.87], [1.92, 2.85, 17.92], [5.32, 6.66, 18.31], [4.64, 4.27, 19.0], [2.35, 0.8, 19.6], [2.22, 4.68, 19.76], [5.09, 1.54, 19.9], [5.18, 5.74, 21.22], [2.8, 2.69, 21.37], [2.85, 6.54, 21.61], [0.59, 2.96, 22.48], [4.67, 0.7, 22.58], [3.18, 4.56, 23.3], [2.34, 1.03, 23.49], [0.82, 5.46, 23.56], [5.09, 2.13, 24.91], [3.66, 6.44, 25.11], [2.72, 2.97, 25.28], [1.28, 6.83, 25.91], [5.57, 4.45, 26.35], [3.21, 0.96, 26.97], [3.17, 4.83, 27.14], [0.84, 1.78, 27.34], [0.87, 5.99, 28.65], [3.69, 2.88, 28.75], [3.62, 6.72, 28.97], [1.3, 3.27, 29.54], [8.14, 0.94, 1.43], [9.2, 4.46, 1.46], [6.51, 2.93, 2.32], [5.31, 0.62, 2.69], [8.69, 6.49, 3.21], [8.79, 2.71, 3.37], [5.88, 5.45, 3.48], [6.11, 1.94, 4.92], [8.29, 4.63, 5.0], [8.36, 0.8, 5.16], [6.52, 6.71, 5.97], [10.58, 4.36, 6.04], [7.87, 2.87, 6.92], [8.8, 6.39, 7.04], [10.14, 1.82, 7.22], [6.1, 5.55, 8.51], [7.44, 0.97, 8.69], [8.37, 4.5, 8.82], [5.66, 3.01, 9.7], [9.72, 0.66, 9.76], [7.88, 6.57, 10.58], [7.95, 2.73, 10.74], [10.13, 5.44, 10.81], [10.36, 1.91, 12.26], [7.46, 4.65, 12.37], [7.54, 0.87, 12.54], [10.94, 6.74, 13.06], [9.75, 4.43, 13.4], [7.04, 2.92, 14.29], [8.11, 6.41, 14.33], [9.42, 1.98, 14.61], [10.86, 6.81, 15.5], [7.54, 4.68, 16.1], [7.1, 0.95, 16.14], [10.08, 4.49, 16.19], [9.44, 1.96, 17.51], [7.79, 6.35, 17.89], [7.02, 2.85, 17.93], [10.41, 6.66, 18.23], [9.73, 4.31, 18.93], [7.49, 0.84, 19.63], [7.4, 4.66, 19.81], [10.27, 1.72, 19.86], [10.26, 5.7, 21.23], [7.92, 2.72, 21.43], [7.9, 6.57, 21.6], [5.51, 3.08, 22.22], [9.81, 0.73, 22.94], [8.33, 4.57, 23.32], [7.39, 1.1, 23.46], [5.97, 5.4, 23.66], [10.27, 2.22, 24.98], [8.78, 6.46, 25.11], [7.87, 2.98, 25.31], [6.42, 6.82, 25.98], [10.7, 4.47, 26.4], [8.31, 0.95, 26.96], [8.3, 4.84, 27.17], [5.93, 1.78, 27.33], [5.99, 6.0, 28.67], [8.79, 2.87, 28.77], [8.74, 6.73, 28.97], [6.41, 3.27, 29.54], [13.26, 0.94, 1.43], [14.31, 4.46, 1.46], [11.62, 2.93, 2.32], [10.43, 0.62, 2.69], [13.81, 6.5, 3.21], [13.9, 2.71, 3.37], [10.99, 5.45, 3.48], [11.22, 1.94, 4.92], [13.41, 4.63, 5.0], [13.47, 0.8, 5.16], [11.64, 6.71, 5.97], [15.7, 4.36, 6.04], [12.98, 2.87, 6.92], [13.91, 6.39, 7.04], [15.26, 1.82, 7.22], [11.21, 5.56, 8.51], [12.56, 0.97, 8.69], [13.48, 4.5, 8.82], [10.77, 3.01, 9.7], [14.84, 0.66, 9.75], [13.0, 6.57, 10.58], [13.06, 2.73, 10.74], [15.25, 5.45, 10.81], [15.46, 1.89, 12.26], [12.56, 4.65, 12.36], [12.65, 0.87, 12.54], [16.04, 6.74, 13.04], [14.87, 4.42, 13.36], [12.16, 2.94, 14.3], [13.23, 6.4, 14.33], [14.53, 1.97, 14.61], [15.98, 6.79, 15.48], [12.67, 4.7, 16.13], [12.2, 0.96, 16.13], [15.2, 4.47, 16.11], [14.54, 1.92, 17.53], [12.92, 6.37, 17.95], [12.16, 2.84, 17.92], [15.52, 6.67, 18.14], [14.8, 4.31, 18.76], [12.58, 0.79, 19.59], [12.45, 4.61, 19.79], [15.37, 1.66, 19.93], [14.68, 4.7, 21.26], [12.95, 2.6, 21.45], [12.96, 6.59, 21.59], [10.62, 3.04, 22.25], [14.9, 0.67, 22.58], [13.38, 4.5, 23.4], [12.55, 1.02, 23.51], [11.07, 5.39, 23.65], [15.29, 2.03, 24.96], [13.87, 6.49, 25.05], [12.96, 2.96, 25.34], [11.51, 6.84, 25.95], [15.77, 4.46, 26.26], [13.43, 0.94, 26.98], [13.43, 4.86, 27.16], [11.03, 1.74, 27.37], [11.12, 6.02, 28.67], [13.91, 2.88, 28.75], [13.86, 6.74, 28.97], [11.53, 3.28, 29.53], [0.48, 6.69, 20.98]]}, "notes_on_the_results": {"doubts": ["For the O interstitial, at the boundary: the two grains differ in potential, which draws its charge to one side, and which a real boundary's space charge would partly screen."]}, "run_times": ["search for forms and paths on the learned potential PET-MAD (325 atoms): 11,584 s on 16 vCPUs (Intel Xeon).", "r²SCAN relaxations of forms, paths and saddles in the DFT code, 57 runs (325 atoms): 109 to 4,626 s each on 32 vCPUs (AMD EPYC, AMD EPYC 9755, Intel Xeon, Intel Xeon 6975P-C).", "search for forms and paths on the learned potential PET-MAD, 8 runs (241 to 325 atoms): 3 to 6,383 s each on 8 vCPUs (AMD EPYC, Intel Xeon).", "r²SCAN single point, with a search for lower electronic states, in the DFT code, 15 runs (240 to 325 atoms): 27 to 53 s each on one H100.", "HSE06 stresses of the perfect crystal, for its lattice, in the DFT code (12 atoms): 42 s on 16 vCPUs (AMD EPYC).", "HSE06 single point, with a search for lower electronic states, in the DFT code, 5 runs (241 to 325 atoms): 82 to 157 s each on one H100.", "r²SCAN electronic permittivity of the perfect crystal (12 atoms): 29 s on 16 vCPUs (AMD EPYC).", "DD-PBE0 stresses of the perfect crystal, for its lattice, in the DFT code (12 atoms): 34 s on 16 vCPUs (AMD EPYC).", "DD-PBE0 single point, with a search for lower electronic states, in the DFT code, 5 runs (241 to 325 atoms): 95 to 179 s each on one H100.", "PBEsol stresses of the perfect crystal, for its lattice, in the DFT code (12 atoms): 10 s on 16 vCPUs (AMD EPYC).", "PBEsol single point, with a search for lower electronic states, in the DFT code, 5 runs (241 to 325 atoms): 19 to 27 s each on one H100.", "r²SCAN single point, with a search for lower electronic states, in the DFT code (324 atoms): 44 s on one H200.", "HSE06 single point, with a search for lower electronic states, in the DFT code, 2 runs (240 to 324 atoms): 86 to 144 s each on one H200.", "DD-PBE0 single point, with a search for lower electronic states, in the DFT code, 2 runs (240 to 324 atoms): 99 to 169 s each on one H200.", "PBEsol single point, with a search for lower electronic states, in the DFT code, 2 runs (240 to 324 atoms): 21 to 27 s each on one H200.", "r²SCAN band edges of the perfect crystal (12 atoms): 5 s on 16 vCPUs (AMD EPYC).", "HSE06 band edges of the perfect crystal (12 atoms): 14 s on 16 vCPUs (AMD EPYC).", "DD-PBE0 band edges of the perfect crystal (12 atoms): 16 s on 16 vCPUs (AMD EPYC).", "PBEsol band edges of the perfect crystal (12 atoms): 4 s on 16 vCPUs (AMD EPYC).", "r²SCAN relaxations of forms, paths and saddles in the DFT code, 34 runs (241 atoms): 100 to 4,130 s each on 16 vCPUs (AMD EPYC, Intel Xeon)."]}